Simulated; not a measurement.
{"film": "amorphous In–Ga oxide (In:Ga = 2:1)", "defect": "one H in an oxygen vacancy", "series": "Single H atoms in oxygen vacancies in amorphous In–Ga oxide (In:Ga = 2:1), from site to site", "method": "Plane-wave PAW DFT in our DFT code, at the one k-point (¼, ¼, ¼) and at the film's own fixed lattice. r²SCAN found the structures, with the middle of a smooth cutoff at 330 eV in the searches and then at 540 eV. HSE06, DD-PBE0 and HISS are single points at those structures, at 510 eV. DD-PBE0 has 1/ε∞ = 0.259 of exact exchange, by the film's calculated ε∞, and HISS is a double range-separated hybrid. An even number of electrons was relaxed without spin, and then tested for a lower magnetic state in r²SCAN, but in the hybrids only at saddles with a narrow gap. \"HSE06, relaxed\" is no single point, but has each structure converged again in HSE06. At each charge DFT relaxed starting structures about the site, and for a full shell that stayed there a learned potential proposed more. The lowest form at the site was taken, which needn't be the lowest in the cell. Where hops were searched, it then settled, step by step, into any lower minimum that it reaches with its electrons kept, either over less than 0.2 eV or, if that minimum is no hop away, by a way no higher than its lowest hop. Values are for the settled form unless they say otherwise. Only forms with the H on metal were searched, and a hydroxyl beside trapped electrons may lie lower. Further electrons count as the defect's if a metal within 4.2 Å of the H has a good share of them, so their trap may be a new bond beside it. Some starts at −1 moved metals or an O by 1 to 3 Å to make room for one, and how fast such a form arises is unknown. The learned potential followed up only the first round of those starts, and only where that gave a new or lower form. A hop moves an O or H by over 1.5 Å to another site, or changes what an H is bonded to. It keeps any trapped electrons at every minimum and saddle on its way, and in r²SCAN has a barrier back of at least 0.15 eV. Its barrier is r²SCAN's highest saddle over the start, with no zero-point energy or correction for images. Where it has several, those within 0.1 eV of that one were tested too, and some lower ones, as where its prefactor is large. Its rate adds the waiting time over any of them that lengthens the wait by a quarter or more in some method. An untested one may still be the slowest. A rate is along that one way, and counts no time in any minimum but the start. A hop's end may fall further. A single hop may be undone, so these aren't the activation energies of diffusion. Climbing-image nudged elastic bands (NEBs) ran towards the likeliest neighbouring minima. A saddle was sought at each hump, and any that converged was relaxed down both sides, until saddles, or NEBs with no hump, joined the two ends, or a few rounds had run. The lowest hops found are given, with each sort of end in turn. Rates are from harmonic transition-state theory with quantum modes and no thermal expansion, times Skodje and Truhlar's tunnelling factor for a parabolic barrier. A prefactor is one saddle's rate divided by exp(−barrier/kT), so it includes the zero-point energy, which the barrier leaves out. Every method's rate has r²SCAN's prefactor, in which any other mode within 15 cm⁻¹ of zero counts as 15. The modes are the whole cell's, at the lower cutoff. Structures and charges are r²SCAN's. In, Ga and Zn count as bonded to O within 2.65, 2.35 and 2.5 Å, and to H within 2.45, 2.2 and 2.25. A bond to O is broken or made if it passes that by 0.15 Å on both sides. Coordinates are in Å from the O, the vacant site, the H or the middle of two H.", "film's_making": "The film is modelled by 8 cubic, periodic and stoichiometric cells of 180 atoms, with no surface and no hydrogen of their own. A learned potential cooled each from a melt, at 10 K/ps from 1,900 to 700 K, at no pressure. r²SCAN relaxed the cells to zero pressure, though a cube keeps a shear stress of about 1 GPa, and aged them: it put a vacancy (neutral, and +2) or a proton at each O, or a hydride beside each metal atom, relaxed, undid that and relaxed again, and kept any form that was over 0.04 eV lower with no O–O or metal–metal bond. A wider search can still find lower ones. A sputtered or ALD film isn't made so, and its structure may differ.", "known_errors": "At 34 sites r²SCAN's search was repeated with twice the effort and another seed. Of their 50 lowest barriers, 37 stayed within 0.05 eV. The rest moved by a median of 24%, and three several-fold, mostly as the defect began in another form. At the full cutoff and with opposite finite differences, 12 hops' r²SCAN prefactors moved by 0.08 of a decade (root mean square; 20%), but the harmonic approximation itself wasn't tested. Converged again in cells eight times as large, in r²SCAN at the lower cutoff, 61 barriers moved by 0.10 eV (root mean square; 12% of their mean), and most where the defect rearranges the film widely. Nine more had saddles whose filled level lay over r²SCAN's conduction edge or within 0.3 eV of it, and at least four of those ionised. Even with their electrons kept at the defect, the nine fell by 25% on average (17% in HSE06 at those structures), and two by over 75%. At the same structures, 31 r²SCAN barriers differed in VASP by 0.05 eV (root mean square; 6%). Against the RPA at the same structures, 36 barriers of defects with H were on average 12% lower in r²SCAN, and 7 to 8% in HSE06 and DD-PBE0, while HISS's scattered by 12%. For 24 of bare vacancies, the root mean square difference was 5% in HSE06 and DD-PBE0, 10% in r²SCAN and 14% in HISS.", "lab_check": "We found no measured barrier or rate that is known to be this defect's, so these values are unchecked. Models of films' anneals and transistors' drift that were built on like calculations have missed their tests against measurements.", "cell": {"atoms": "In48 Ga24 O108", "side_Å": 13.28, "film's_density_g/cm³": 6.44}, "site": "cell 6, site 78 (In4), an O that was chosen at random, apart from its cell's others", "charges": [{"charge": "+1", "start": {"vacant_O_site_in_the_perfect_film": {"its_metals_(and_how_many_O_each_has)": "In at 2.16 Å (6 O), In at 2.17 Å (6 O), In at 2.25 Å (5 O), In at 2.30 Å (6 O)", "Bader_charge_e": -1.3, "electron's_potential_energy_over_the_mean_at_O_eV": 0.22}, "hydrogen_is": "H on metal", "hydrogen": [{"nearest_O_Å": 2.588, "its_metals": "In at 1.95 Å (5 O), In at 1.97 Å (5 O)", "Bader_charge_e": -0.49}]}, "search": "36 relaxations at neighbouring places, 17 NEBs and 22 saddles", "ionising": "It can give electrons to the conduction band, as it becomes a hydroxyl. In r²SCAN the lowest such way found has its top 1.18 eV over the start. That is only an upper bound, and has no rate, since the band lies well over its true edge at this k-point. That way is lower than any hop that was found at this charge, so in r²SCAN it would probably ionise first.", "hops": [{"hop": "from H on metal to a hydroxyl", "saddles_on_the_way": 1, "H_moves_Å": [2.07], "film's_change": {"furthest_move": "In by 0.32 Å", "bonds_broken": "1 In–O"}, "saddle": {"its_unstable_mode_moves_most": "H", "hydrogen": [{"nearest_O_Å": 1.416, "next_O_Å": 2.55, "between_those_O_Å": 3.02, "nearest_O's_metals": "Ga at 1.85 Å (4 O), Ga at 2.12 Å (5 O), In at 2.19 Å (6 O)", "its_metals": "In at 1.95 Å (4 O), In at 2.35 Å (5 O)", "Bader_charge_e": -0.03}], "atoms_within_3.5_Å_of_the_moving_H_xyz": "H 0.00 0.00 0.00; O 0.22 0.18 1.39; In -1.31 -1.43 -0.15; In -1.25 1.22 -1.57; Ga 1.99 0.72 1.39; O -2.50 0.47 0.12; O 2.67 0.17 -0.25; In -1.31 1.73 1.66; O 0.34 -2.75 -0.63; O -0.53 2.82 -0.15; Ga 0.38 -1.57 2.59; O -1.27 -2.13 1.93; In 2.10 1.00 -2.15; O 2.04 -1.78 1.70; O 0.18 1.51 -3.05", "imaginary_wavenumber_cm⁻¹": 1361}, "end": {"hydrogen_is": "a hydroxyl", "hydrogen": [{"nearest_O_Å": 0.988, "next_O_Å": 2.54, "between_those_O_Å": 2.9, "nearest_O's_metals": "Ga at 1.89 Å (4 O), Ga at 2.23 Å (5 O), In at 2.25 Å (6 O)", "Bader_charge_e": 0.5}], "trapped_electrons": {"of_the_highest_filled_level": "In with 4 O has 15% (and gains 0.63 e), In with 5 O has 9% (and gains 0.34 e)", "closest_of_those_metals": "In–In at 2.97 Å, against 3.15 in the perfect film"}}, "end_over_the_start_eV": {"r²SCAN": 0.86, "HSE06": 0.83, "DD-PBE0": 0.86, "HISS": 1.08, "HSE06, relaxed": 0.81}, "barrier_eV": {"r²SCAN": 1.51, "HSE06": 1.55, "DD-PBE0": 1.58, "HISS": 1.79, "HSE06, relaxed": 1.54}, "barrier's_range_across_methods": {"eV": 0.28, "percent_of_their_mean": 18}, "zero-point_change_eV": -0.06, "rates": {"100 °C": {"prefactor_THz": 760.0, "log10_of_the_rate_per_second": {"r²SCAN": -5.5, "HSE06": -6.1, "DD-PBE0": -6.4, "HISS": -9.3, "HSE06, relaxed": -5.9}, "range_in_decades": 3.8, "H's_rate_over_D's": 4.2}, "250 °C": {"prefactor_THz": 240.0, "log10_of_the_rate_per_second": {"r²SCAN": -0.2, "HSE06": -0.6, "DD-PBE0": -0.8, "HISS": -2.9, "HSE06, relaxed": -0.5}, "range_in_decades": 2.7, "H's_rate_over_D's": 2.1}, "400 °C": {"prefactor_THz": 170.0, "log10_of_the_rate_per_second": {"r²SCAN": 2.9, "HSE06": 2.6, "DD-PBE0": 2.4, "HISS": 0.8, "HSE06, relaxed": 2.7}, "range_in_decades": 2.1, "H's_rate_over_D's": 1.8}}}, {"hop": "from H on metal to a hydroxyl", "saddles_on_the_way": 1, "H_moves_Å": [3.62], "film's_change": {"furthest_move": "O by 0.34 Å"}, "saddle": {"its_unstable_mode_moves_most": "H", "hydrogen": [{"nearest_O_Å": 1.455, "its_metals": "In at 1.98 Å (5 O), In at 2.14 Å (5 O)", "Bader_charge_e": -0.05}], "atoms_within_3.5_Å_of_the_moving_H_xyz": "H 0.00 0.00 0.00; O -1.05 0.70 -0.73; In 0.63 1.82 0.48; In 0.54 -0.85 1.89; Ga -0.87 -0.34 -2.26; O -0.69 1.04 2.15; O -0.23 -2.03 -1.81; O -0.98 -2.23 1.42; O 2.03 2.01 -1.03; O 2.17 -2.19 1.41; O 0.43 0.31 -3.35; In -2.78 0.88 1.85; In -0.83 -3.37 -0.31", "imaginary_wavenumber_cm⁻¹": 1404}, "end": {"hydrogen_is": "a hydroxyl", "hydrogen": [{"nearest_O_Å": 0.983, "next_O_Å": 2.03, "between_those_O_Å": 3.01, "nearest_O's_metals": "Ga at 1.89 Å (4 O), In at 2.31 Å (6 O)", "Bader_charge_e": 0.6}], "trapped_electrons": {"of_the_highest_filled_level": "In with 4 O has 17% (and gains 0.57 e), In with 5 O has 13% (and gains 0.39 e)", "closest_of_those_metals": "In–In at 2.89 Å, against 3.15 in the perfect film"}}, "end_over_the_start_eV": {"r²SCAN": -0.07, "HSE06": -0.1, "DD-PBE0": -0.07, "HISS": 0.13, "HSE06, relaxed": -0.12}, "barrier_eV": {"r²SCAN": 1.62, "HSE06": 1.68, "DD-PBE0": 1.7, "HISS": 1.95, "HSE06, relaxed": 1.68}, "barrier's_range_across_methods": {"eV": 0.33, "percent_of_their_mean": 19}, "zero-point_change_eV": -0.07, "rates": {"100 °C": {"prefactor_THz": 1900.0, "log10_of_the_rate_per_second": {"r²SCAN": -6.6, "HSE06": -7.3, "DD-PBE0": -7.7, "HISS": -11.0, "HSE06, relaxed": -7.4}, "range_in_decades": 4.5, "H's_rate_over_D's": 5.0}, "250 °C": {"prefactor_THz": 470.0, "log10_of_the_rate_per_second": {"r²SCAN": -0.9, "HSE06": -1.5, "DD-PBE0": -1.8, "HISS": -4.1, "HSE06, relaxed": -1.5}, "range_in_decades": 3.2, "H's_rate_over_D's": 2.2}, "400 °C": {"prefactor_THz": 300.0, "log10_of_the_rate_per_second": {"r²SCAN": 2.4, "HSE06": 1.9, "DD-PBE0": 1.7, "HISS": -0.1, "HSE06, relaxed": 1.9}, "range_in_decades": 2.5, "H's_rate_over_D's": 1.8}}}, {"hop": "H moves among the metals", "saddles_on_the_way": 1, "H_moves_Å": [3.35], "film's_change": {"furthest_move": "O by 1.15 Å", "move_over_0.5_Å": "4 O and 1 In", "bonds_broken": "1 In–O and 3 Ga–O", "bonds_made": "1 Ga–O"}, "saddle": {"its_unstable_mode_moves_most": "H", "hydrogen": [{"nearest_O_Å": 2.351, "its_metals": "In at 1.93 Å (4 O)", "Bader_charge_e": -0.45}], "atoms_within_3.5_Å_of_the_moving_H_xyz": "H 0.00 0.00 0.00; In 0.03 -0.84 -1.74; Ga 1.15 -1.58 1.07; O -1.64 -1.59 -0.57; O 1.63 1.64 0.52; In -2.44 -0.16 0.69; O 0.93 -0.33 2.46; O 1.40 -2.14 -0.73; O -1.00 1.42 2.11; O 1.43 0.54 -2.45; In 1.13 2.32 -1.43; Ga 0.77 2.00 2.10; O -0.89 2.04 -2.11; O 0.03 -2.91 1.67; Ga -0.77 -0.18 3.33", "imaginary_wavenumber_cm⁻¹": 376}, "end": {"hydrogen_is": "H on metal", "hydrogen": [{"nearest_O_Å": 2.385, "its_metals": "Ga at 1.55 Å (3 O), In at 2.00 Å (4 O)", "Bader_charge_e": -0.4}]}, "end_over_the_start_eV": {"r²SCAN": 0.71, "HSE06": 0.63, "DD-PBE0": 0.63, "HISS": 0.55, "HSE06, relaxed": 0.62}, "barrier_eV": {"r²SCAN": 1.81, "HSE06": 1.79, "DD-PBE0": 1.8, "HISS": 1.9, "HSE06, relaxed": 1.79}, "barrier's_range_across_methods": {"eV": 0.11, "percent_of_their_mean": 6}, "zero-point_change_eV": -0.02, "rates": {"100 °C": {"prefactor_THz": 27.0, "log10_of_the_rate_per_second": {"r²SCAN": -11.1, "HSE06": -10.8, "DD-PBE0": -10.9, "HISS": -12.2, "HSE06, relaxed": -10.7}, "range_in_decades": 1.5, "H's_rate_over_D's": 1.5}, "250 °C": {"prefactor_THz": 25.0, "log10_of_the_rate_per_second": {"r²SCAN": -4.1, "HSE06": -3.9, "DD-PBE0": -4.0, "HISS": -4.9, "HSE06, relaxed": -3.8}, "range_in_decades": 1.1, "H's_rate_over_D's": 1.4}, "400 °C": {"prefactor_THz": 24.0, "log10_of_the_rate_per_second": {"r²SCAN": -0.2, "HSE06": 0.0, "DD-PBE0": -0.1, "HISS": -0.8, "HSE06, relaxed": 0.0}, "range_in_decades": 0.8, "H's_rate_over_D's": 1.3}}}]}], "note_on_the_runs": "A run of rough relaxations has up to four, with the time of all and the steps of the longest.", "run_times": ["rough r²SCAN relaxations of a search, in our DFT code, 9 runs (180 atoms): 411 to 909 s each on 8 vCPUs (AMD EPYC, Intel Xeon).", "rough r²SCAN bands, with their saddles and descents, in our DFT code, 17 runs (180 atoms): 478 to 2,761 s each on 8 vCPUs (AMD EPYC, Intel Xeon).", "r²SCAN saddle search and single point, in our DFT code, 4 runs (180 atoms): 236 to 375 s each on 8 vCPUs (AMD EPYC).", "single points in HSE06, DD-PBE0, HISS, with the search for lower states, in our DFT code, 6 runs (180 atoms): 39 to 103 s each on one H200.", "HSE06 saddle search and single point, in our DFT code, 3 runs (180 atoms): 27 to 30 s each on one H200.", "r²SCAN relaxation and single point, in our DFT code, 3 runs (180 atoms): 227 to 302 s each on 8 vCPUs (AMD EPYC).", "HSE06 relaxation and single point, in our DFT code, 3 runs (180 atoms): 21 to 23 s each on one H200.", "the whole cell's rough r²SCAN force constants, by finite differences, in our DFT code, 4 runs (180 atoms): 189 to 206 s each on one H200."]}